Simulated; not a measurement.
{"material": "amorphous Ge₃₅Sb₂₀Te₄₅", "family": "chalcogenide glasses", "design": {"Ge": 35, "As": 0, "Sb": 20, "Si": 0, "Ga": 0, "chalcogens": {"Te": 100}}, "nominal_atomic_percent": {"Ge": 35, "Sb": 20, "Te": 45.0}, "method": "One small cell of this glass, which a learned potential quenched from the melt. r²SCAN-D3 in the DFT code relaxed the atoms without spin, in a cell whose volume the potential had set, and HSE06 was run on the result. A gap lies between a cell's highest filled and lowest empty levels at Γ. The gap without tail states leaves about four orbitals per hundred atoms out of each band. The formation energy is from the elements' crystals, with no correction. The quench is many orders of magnitude faster than any real melt's, and the glass has no hydrogen or pores, so a deposited film may be denser or lighter. This composition may crystallise or unmix when it is really melted. In tests r²SCAN-D3 lowered the potential's resting cells by 20 to 75 meV/atom, so the potential's structures are approximate.", "check_against_measurements": "None of these values has been checked against measurements.", "atoms_in_the_cell": {"Ge": 28, "Sb": 16, "Te": 36}, "shows_crystalline_order": false, "formation_energy_ev_per_atom": 0.064, "r2scan_gap_ev": 0.359, "r2scan_gap_without_tail_states_ev": 0.859, "hse06_gap_ev": 0.524, "hse06_gap_without_tail_states_ev": 1.1, "relaxation": {"converged": true, "steps": 19, "energy_change_ev": -3.143, "largest_force_left_ev_per_angstrom": 0.047}, "structure_from_the_learned_potential": {"cubic_cell_side_angstrom": 13.62, "positions_angstrom": {"Ge": [[8.875, 3.516, 9.648], [8.887, 8.327, 6.091], [8.807, 6.4, 11.599], [9.667, 0.539, 7.636], [10.891, 11.224, 10.387], [3.78, 0.024, 5.106], [5.401, 5.575, 0.68], [5.063, 8.595, 6.773], [1.313, 2.927, 5.106], [9.78, 11.694, 1.567], [6.606, 5.718, 8.228], [9.639, 13.362, 9.991], [13.225, 11.008, 2.964], [1.272, 8.597, 5.762], [13.288, 6.091, 11.933], [6.539, 12.318, 13.553], [4.003, 0.221, 8.852], [3.246, 13.303, 11.307], [1.004, 10.12, 11.239], [2.574, 7.001, 9.163], [9.13, 12.533, 5.654], [5.656, 0.056, 6.896], [11.23, 3.013, 10.539], [2.023, 11.069, 2.561], [0.471, 1.252, 3.423], [7.226, 1.128, 12.633], [3.278, 3.37, 11.193], [3.478, 3.234, 2.341]], "Sb": [[11.929, 8.718, 3.898], [7.441, 0.494, 4.02], [0.413, 5.406, 4.606], [7.49, 2.094, 7.649], [11.25, 7.103, 1.553], [12.356, 7.979, 8.637], [1.091, 2.439, 7.755], [5.233, 8.987, 2.49], [11.721, 4.559, 3.181], [1.411, 7.015, 2.232], [0.881, 0.076, 12.613], [1.321, 4.87, 0.277], [7.053, 7.76, 0.49], [2.962, 9.33, 0.722], [10.622, 2.165, 4.604], [8.534, 9.503, 8.508]], "Te": [[13.376, 12.419, 10.319], [6.085, 3.178, 1.603], [0.721, 2.595, 11.317], [12.875, 2.601, 1.464], [3.973, 2.831, 5.023], [6.983, 11.349, 6.806], [3.981, 6.063, 2.968], [12.283, 8.628, 11.509], [11.082, 10.726, 7.713], [6.778, 6.808, 5.618], [2.504, 0.063, 2.192], [1.32, 9.402, 8.519], [11.575, 2.363, 7.334], [8.574, 10.685, 13.048], [10.416, 1.043, 12.124], [9.356, 6.041, 8.857], [3.11, 10.434, 4.873], [6.005, 11.904, 2.509], [8.645, 6.397, 2.307], [10.915, 6.643, 5.845], [12.26, 11.523, 0.641], [4.02, 2.973, 8.686], [12.628, 12.996, 4.583], [4.43, 1.577, 12.75], [4.488, 11.155, 12.199], [9.253, 0.705, 1.883], [10.954, 4.903, 12.563], [3.573, 5.856, 12.297], [0.157, 5.44, 9.316], [5.725, 8.013, 9.376], [3.08, 6.593, 6.494], [8.111, 3.421, 5.178], [1.886, 13.382, 7.17], [9.381, 10.016, 3.904], [7.037, 13.456, 10.243], [7.209, 4.176, 11.554]]}}, "structure_relaxed_by_dft": {"cubic_cell_side_angstrom": 13.62, "positions_angstrom": {"Ge": [[8.854, 3.896, 9.543], [8.899, 8.171, 6.141], [8.825, 6.197, 12.211], [9.658, 0.509, 7.498], [10.629, 10.81, 10.117], [3.769, 0.061, 5.058], [5.359, 6.132, 0.926], [4.813, 8.486, 6.266], [1.138, 2.863, 5.369], [9.678, 11.864, 1.745], [6.43, 6.084, 8.561], [9.634, 13.117, 9.759], [13.049, 10.953, 2.937], [0.737, 7.682, 5.844], [13.329, 5.995, 11.878], [6.55, 12.348, 13.287], [4.044, 0.108, 8.798], [3.361, 13.134, 11.284], [0.928, 9.857, 11.534], [2.776, 6.731, 9.398], [9.119, 13.024, 5.231], [5.737, 0.026, 6.848], [11.226, 3.182, 10.259], [1.889, 10.918, 2.905], [0.497, 1.277, 3.431], [7.207, 1.172, 12.469], [3.264, 3.434, 11.323], [3.418, 3.491, 2.387]], "Sb": [[11.973, 8.667, 4.029], [7.255, 0.981, 3.703], [0.543, 5.271, 4.291], [7.565, 2.219, 7.659], [11.6, 7.05, 1.651], [12.789, 8.061, 8.152], [1.045, 2.249, 8.058], [5.35, 9.296, 2.558], [11.64, 4.57, 3.227], [1.453, 7.387, 2.006], [0.886, 13.36, 12.504], [1.767, 5.352, 13.582], [7.178, 8.069, 0.596], [2.973, 9.607, 0.808], [10.683, 1.579, 4.471], [8.183, 9.832, 8.203]], "Te": [[13.27, 11.999, 10.345], [6.001, 3.663, 1.557], [0.69, 2.315, 11.403], [13.008, 2.709, 1.457], [3.815, 2.773, 5.07], [6.617, 11.245, 6.211], [3.799, 6.231, 3.113], [12.3, 8.359, 11.651], [11.501, 10.545, 7.517], [6.876, 6.552, 5.828], [2.516, 13.493, 2.349], [1.818, 9.273, 9.008], [11.65, 2.221, 7.522], [8.758, 10.955, 13.007], [10.434, 1.063, 11.698], [9.03, 6.621, 9.442], [2.114, 10.103, 5.458], [5.962, 12.023, 2.268], [8.844, 6.384, 2.105], [10.845, 6.439, 6.284], [12.104, 11.434, 0.628], [4.03, 2.77, 8.74], [12.773, 12.945, 4.641], [4.37, 1.428, 12.778], [4.684, 10.96, 11.968], [9.452, 1.121, 1.806], [11.207, 4.636, 12.718], [3.875, 6.817, 12.411], [0.393, 5.278, 9.421], [5.604, 8.659, 8.942], [3.055, 6.337, 6.712], [8.277, 3.332, 5.06], [1.893, 13.281, 7.138], [9.357, 9.728, 4.059], [7.011, 13.428, 10.104], [7.171, 4.123, 11.543]]}}, "run_times": ["a learned potential's quench at 0.5 K/ps in LAMMPS, 4 melts to a run, 4 runs (400 atoms): 4,884 to 4,921 s each on 4 vCPUs (AMD EPYC).", "a learned potential's quench of 6 small cells in LAMMPS (80 atoms): 160 s on 4 vCPUs (Intel Xeon).", "r²SCAN-D3 relaxation, 6 runs (80 atoms): 143 to 391 s each on 16 vCPUs (AMD EPYC, Intel Xeon).", "r²SCAN-D3 single point, 6 runs (80 atoms): 10 to 21 s each on 16 vCPUs (AMD EPYC, Intel Xeon).", "HSE06 single point, 6 runs (80 atoms): 31 to 45 s each on 16 vCPUs (AMD EPYC, Intel Xeon)."]}